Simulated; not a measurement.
{"formula": "Zr2MnRu5B2", "space_group": "P4/mbm", "property": "orbital make-up of the electronic states", "method": {"name": "r²SCAN, with Löwdin's projections of the states", "program": "our DFT code", "known_error": "In our tests on 61 crystals, our DFT code and VASP agreed within 0.05 eV on a centre and 1 point on a share nine times in ten, but another choice of orbitals often changes a share by 10 to 60% of itself, and typically moves a centre by 0.1 eV, or by 0.3 for an early metal's d and 0.7 for a metal's p."}, "notes": ["Our DFT code projects the states on free atoms' orbitals, made orthogonal by Löwdin's method, and our own script averages over energy, so counts and shares are approximate.", "A shell's centre is the mean energy of the middle 80% of its filled states, over all its element's atoms, and its marks are the means around their 10% and 90% points. Its count includes its share of the bonds, so a formally empty shell has one too.", "Energies are from the Fermi level, and states are counted down to −12 eV, or −17 for Zr 4d and B 2p. A shell may have gaps between its marks, so its centre is a mean and needn't be a level. Weight in a distant band can pull a mark far out, and the centre too.", "Densities of states are of both spins, and are converged to about 5%, except beside narrow peaks and in dips. Those at the Fermi level are averaged over about 0.1 eV, so beside a steep edge they take in its tail.", "The rest of the states lies in shells that aren't named, such as most elements' outer s, or in no orbital, as between the atoms. Most metals' empty p shells aren't projected on, so their neighbours' counts and shares take in part of that weight.", "The remaining notes are on the crystal's structure and ground state.", "A non-collinear magnetic order, of which none was calculated, may be lower.", "r²SCAN can give a metal moments that are too large, or that the real one lacks, and can choose the wrong order."], "caution": "The crystal's structure or ground state is in some doubt; see the notes after the results.", "values": {"filled_shells": {"Zr 4d": {"electrons_per_atom": 2.9, "centre_eV": -2.69, "lower_mark_eV": -5.4, "upper_mark_eV": -0.7}, "Mn 3d": {"electrons_per_atom": 5.5, "centre_eV": -2.58, "lower_mark_eV": -4.3, "upper_mark_eV": -0.8}, "Ru 4d": {"electrons_per_atom": 7.3, "centre_eV": -2.64, "lower_mark_eV": -5.1, "upper_mark_eV": -0.7}, "B 2p": {"electrons_per_atom": 2.5, "centre_eV": -4.03, "lower_mark_eV": -5.9, "upper_mark_eV": -1.2}}, "states_at_the_fermi_level_per_eV_per_atom": 0.5, "mean_states_per_eV_per_atom_in_ranges_from_the_fermi_level": {"−1.5 to 0 eV": 0.99, "−0.3 to 0 eV": 0.62, "0 to 0.3 eV": 0.38, "0 to 1.5 eV": 0.4}, "shares_at_the_fermi_level_percent": {"Ru 4d": 55, "Zr 4d": 15, "Mn 3d": 10, "B 2p": 5, "the rest": 16}, "states_at_the_fermi_level_per_eV_per_atom_of_its_element": {"Zr 4d": 0.37, "Mn 3d": 0.48, "Ru 4d": 0.55, "B 2p": 0.14}}, "structure": {"cell": {"a": 9.307, "c": 3.07}, "sites": [["Zr", "4g", 0.176, 0.676, 0], ["Mn", "2a", 0, 0, 0], ["Ru", "2c", 0, 0.5, 0.5], ["Ru", "8j", 0.0711, 0.2149, 0.5], ["B", "4g", 0.3763, 0.8763, 0]], "relaxed_in": "r²SCAN", "starting_structure": "a guess, made by putting other elements into another crystal's structure, and relaxing or resizing it with learned potentials"}, "ground_state": {"method": "r²SCAN", "program": "our DFT code", "energy_above_hull_meV_per_atom": 0, "magnetic_order": "ferromagnetic", "kind_of_order_is_decided_in_this_method": false}, "notes_on_the_results": {"notes": ["Within 1.5 eV of the Fermi level the density of states, per eV and atom and averaged over about 0.1 eV, is highest (1.27) at −1.35 eV. Within 1.5 eV of the Fermi level it is lowest (0.35) at +0.25 eV.", "The remaining notes are on the crystal's structure and ground state.", "The magnetic order is undecided, since the lowest states are too close to rank with confidence."]}, "run_times": {"this_property": ["Our DFT code, r²SCAN single point with density of states (20 atoms, 192 k-points, 1,029-point k-mesh for the density of states, spin-polarised): 2.1 min on 16 vCPUs (AMD EPYC)."]}}